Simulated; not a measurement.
{"formula": "YNb3(PO4)6", "space_group": "R3", "property": "elastic stiffness", "method": {"name": "r²SCAN, from the stresses under strains of about 1% with the atoms relaxed, at 0 K", "program": "dft", "known_error": "In our tests of r²SCAN on semiconductors and insulators without moments, the bulk modulus was typically 6% from the measured one (167 crystals), and the shear modulus 4%, mostly too high (57)."}, "notes": ["The constants are the independent ones, in Voigt's notation, with x along a and y in the plane of a and b.", "The first three moduli are a polycrystal's, as Hill's means of Reuss's and Voigt's bounds, and they give the sound speeds and the Debye temperature. The hydrostatic bulk modulus is a single crystal's, in the limit of zero pressure. The minimum conductivity is Cahill's estimate of what vibrations alone would carry in the same solid fully disordered, at high temperature, and isn't the crystal's.", "An elastically stable crystal can still have unstable vibrations.", "The remaining notes are on the crystal's structure and ground state.", "In a wide-gap oxide of Ti, V, Nb, Ta, Mo or W, the gap in r²SCAN is typically 0 to 15% below the measured edge of absorption, by our tests."], "values": {"bulk_modulus_GPa": 56.4, "shear_modulus_GPa": 37.8, "young_modulus_GPa": 92.8, "poisson_ratio": 0.23, "elastically_stable": true, "elastic_constants_GPa": {"C11": 124, "C12": 30.3, "C13": 40.1, "C33": 62.2, "C44": 48.1, "C14": -13.6, "C15": 1.3}, "density_g_per_cm3": 3.13, "hydrostatic_bulk_modulus_GPa": 53.9, "bulk_modulus_bounds_GPa": [53.9, 58.9], "shear_modulus_bounds_GPa": [33.9, 41.8], "universal_anisotropy_index": 1.3, "bulk_over_shear_modulus": 1.49, "young_moduli_along_x_y_z_GPa": [93.1, 93.1, 41.3], "linear_compressibilities_along_x_y_z_per_TPa": [3.48, 3.48, 11.6], "longitudinal_sound_speed_km_per_s": 5.85, "transverse_sound_speed_km_per_s": 3.48, "mean_sound_speed_km_per_s": 3.85, "debye_temperature_K": 469, "minimum_lattice_thermal_conductivity_W_per_m_K": 1.2}, "structure": {"cell": {"a": 8.778, "c": 22.392}, "sites": [["Y", "3a", 0, 0, -0.0001], ["Nb", "3a", 0, 0, 0.222], ["Nb", "3a", 0, 0, 0.5038], ["Nb", "3a", 0, 0, 0.7222], ["P", "9b", 0.0475, 0.3802, 0.7804], ["P", "9b", 0.0708, 0.6871, 0.2799], ["O", "9b", 0.0126, 0.1974, 0.4593], ["O", "9b", 0.0284, 0.8375, 0.2734], ["O", "9b", 0.0532, 0.2074, 0.7702], ["O", "9b", 0.055, 0.2235, 0.0607], ["O", "9b", 0.1546, 0.7287, 0.6171], ["O", "9b", 0.1587, 0.4705, 0.8367], ["O", "9b", 0.1749, 0.6983, 0.2236], ["O", "9b", 0.1905, 0.7279, 0.3352]], "relaxed_in": "r²SCAN", "starting_structure": "a guess, made by putting other elements into another crystal's structure, and relaxing or resizing it with learned potentials"}, "ground_state": {"method": "r²SCAN", "program": "dft", "energy_above_hull_meV_per_atom": 0, "magnetic_order": "none"}, "run_times": {"this_property": ["r²SCAN relaxation in a fixed cell for the elastic constants, 5 runs (34 atoms, 50 k-points): from 20 s (3 steps) to 92 s (7 steps) on 16 vCPUs (AMD EPYC), summing to 5.7 min."]}}